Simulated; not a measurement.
{"material": "P3₂21 SiO₂(01-11) on P2₁/m TiS₃(001)", "family": "junctions of semiconductors and insulators", "design": {"substrate": "TiS3", "film": "SiO2", "fit": 1}, "method": "One abrupt interface between two stoichiometric slabs in vacuum, at 0 K, with the film strained to the substrate. Indices are on the axes of each space group's standard setting. Each crystal was relaxed beforehand in r²SCAN+rVV10 in VASP. The learned potential PET-MAD ranked its faces and endings, and with D3 chose the arrangement, and but for magnetic metals and some other magnets set the film's thinning and inner displacements and each slab's far face, which DFT holds as they are. r²SCAN+rVV10 in our DFT code (PAW, 480 eV, dipole correction) relaxed up to 6 Å on each side of the interface, and the same atoms of each slab alone, for up to three pairs of endings. The values are those of the pair with the highest work of separation less the cost of its two cuts, which is the potential's less what the bare slabs gain in DFT. That pair's bare film is then compared, by its shape, with a table, made once beforehand, of the substrates that this library's calculations relaxed for the same cut of its face. Here the most like of them lies clearly above the lowest in a cell that tiles this one, of those with no more paired anions. So the film is also started from that lowest slab, strained to fit, and relaxed and run in the same way as the search's. It ends 1.09 J/m² lower, so the work of separation, the film's bare levels and the dipole are that film's. The field that carries the film's band edges to the interface in the joined cell is still fitted with the search's own film. Band edges are those of the unstrained bulk crystals in HSE06, plus any spin–orbit shift, lined up by the atoms' potentials in each slab's middle, and followed to the interface along any field there.", "check_against_measurements": {"summary": "The valence offsets were compared with published measurements on 103 pairs, whatever face was measured, and the conduction offsets on 40, many of them derived from measured gaps. They were 0.91 and 0.93 eV off (root mean square). Half of the valence offsets were within 0.38 eV, but 19 missed by over 1 eV, and the worst by 3.9 eV. Sorted afterwards, those with a face that is said to be made neutral by a partly filled plane, or with a warning of a field, did no better than predicting no change, and those with a gap of over 6 eV were about 1.2 eV off. The work and the dipole are unchecked. About a fifth of the library was added after this comparison: most of its magnets, ordered alloys and semimetals, every crystal of over 24 atoms, and those with Pr, Nd or a noble gas.", "properties": {"valence offset": {"bar": "missed, with a mean error in a change of 0.92 eV, against a bar of 0.35 and 1.76 for predicting no change", "least_change_taken_as_resolved": "0.95 eV"}, "conduction offset": {"bar": "missed, with a mean error in a change of 0.70 eV, against a bar of 0.35 and 1.42 for predicting no change", "least_change_taken_as_resolved": "0.95 eV"}}}, "warnings": ["Nothing tests how far the two crystals would react in time, or whether this interface could be grown. Other faces, endings or oxygen contents can give very different values."], "caution": "Some of these results are doubtful; see the notes after them.", "substrate": {"formula": "TiS3", "space_group": "P2_1/m", "lattice_lengths_A": [4.988, 3.403, 8.81], "face": "(001)", "cells_in_the_ending": 1, "outer_planes_before_relaxing": "S₂, Ti at 1.5 Å, S at 2.4 Å", "on_the_relaxed_bare_face": "each element's outermost atom lies at a depth of 0.0 Å for S and 1.5 Å for Ti", "hse06_gap_eV": 1.09, "r2scan_rvv10_gap_without_spin_orbit_coupling_eV": 0.49, "spin_orbit_coupling_included": false, "bare_ionisation_energy_eV": 5.85, "bare_electron_affinity_eV": 4.76}, "film": {"formula": "SiO2", "space_group": "P3_221", "lattice_lengths_A": [4.874, 4.874, 5.383], "face": "(01-11)", "cells_in_the_ending": 1, "outer_planes_before_relaxing": "O, SiO at 0.9 Å, SiO₂ at 1.3 Å, SiO at 1.7 Å", "on_the_relaxed_bare_face": "each element's outermost atom lies at a depth of 0.0 Å for O and 1.0 Å for Si", "note": "The lattice lengths are the unstrained crystal's, and the bare levels the strained film's.", "hse06_gap_eV": 7.86, "r2scan_rvv10_gap_without_spin_orbit_coupling_eV": 6.59, "spin_orbit_coupling_included": false, "bare_ionisation_energy_eV": 9.2, "bare_electron_affinity_eV": 1.34}, "fit": "2 cells of SiO₂(01-11) on 4 of TiS₃(001), with [2-1-10] along [100], in 67.9 Å² and 204 atoms; the film is strained by +2.3% and −0.5% in the plane and −0.5% along its normal", "values": {"valence_offset_eV": null, "conduction_offset_eV": null, "work_of_separation_J_per_m2": null, "shortest_distance_across_A": null, "interface_dipole_eV": null, "alignment": null}, "standard_errors": {"valence_offset_eV": null, "conduction_offset_eV": null, "interface_dipole_eV": null}, "definitions": {"valence_offset_eV": "The film's valence edge less the substrate's.", "conduction_offset_eV": "The film's conduction edge less the substrate's.", "work_of_separation_J_per_m2": "The energy to part the interface into two relaxed slabs, with the film still strained.", "shortest_distance_across_A": "The shortest distance between an atom of the substrate and one of the film.", "interface_dipole_eV": "How far joining raises the film's levels against the substrate's, from where a common vacuum level puts them.", "standard_errors": "Rough allowances for tied endings, a field in a slab, charge in r²SCAN's bands or a semimetal's gap on the k-mesh. They aren't statistical, and leave out the method's own error."}, "search": ["TiS₃ ends, before relaxing and in one cell of its face, in S₂, Ti at 1.5 Å, S at 2.4 Å", "SiO₂ ends, before relaxing and in one cell of its face, in O, SiO at 0.9 Å, SiO₂ at 1.3 Å, SiO at 1.7 Å", "SiO₂ is chiral, and the search may have laid it in either hand"], "other_endings": [], "bonding": null, "structure": {"cell_A": [[0.0, 4.988, 0.0], [-13.611, 0.0, 0.0], [0.0, 0.0, 57.6]], "symbols": "S S Ti S S Ti S S S S Ti S S Ti S S S S Ti S S Ti S S S S Ti S S Ti S S S S Ti S S Ti S S S S Ti S S Ti S S S S Ti S S Ti S S S S Ti S S Ti S S S S Ti S S Ti S S S S Ti S S Ti S S S S Ti S S Ti S S S S Ti S S Ti S S O Si O O Si O O Si O O Si O O Si O O Si O O Si O O Si O O Si O O Si O O Si O O Si O O Si O O Si O O Si O O Si O O Si O O Si O O Si O O Si O O Si O O Si O O Si O O Si O O Si O O Si O O Si O O Si O O Si O O Si O O Si O O Si O O Si O O Si O O Si O O Si O", "substrate_atoms": 96, "positions_from_the_learned_potential_A": [[-9.35, 4.88, 6.89], [-9.36, 1.92, 6.89], [-7.66, 0.9, 8.39], [-7.66, 3.4, 9.29], [-9.36, 0.9, 10.15], [-9.36, 3.39, 11.05], [-7.66, 2.37, 12.54], [-7.66, 4.4, 12.56], [-9.36, 1.03, 15.6], [-9.36, 3.06, 15.63], [-7.66, 2.03, 17.12], [-7.66, 4.53, 18.01], [-9.36, 2.03, 18.89], [-9.36, 4.53, 19.79], [-7.66, 3.51, 21.27], [-7.66, 0.55, 21.3], [-9.36, 2.17, 24.34], [-9.36, 4.2, 24.36], [-7.66, 3.17, 25.85], [-7.63, 0.71, 26.75], [-9.36, 3.16, 27.68], [-9.31, 0.67, 28.52], [-7.5, 4.81, 29.96], [-8.02, 1.73, 30.41], [-5.95, 4.88, 6.89], [-5.96, 1.92, 6.89], [-4.25, 0.9, 8.39], [-4.25, 3.4, 9.29], [-5.95, 0.9, 10.15], [-5.96, 3.39, 11.05], [-4.25, 2.37, 12.54], [-4.25, 4.4, 12.56], [-5.96, 1.03, 15.6], [-5.96, 3.06, 15.63], [-4.25, 2.03, 17.12], [-4.25, 4.53, 18.01], [-5.96, 2.03, 18.89], [-5.96, 4.53, 19.79], [-4.25, 3.51, 21.27], [-4.25, 0.55, 21.3], [-5.96, 2.17, 24.34], [-5.96, 4.2, 24.36], [-4.25, 3.17, 25.85], [-4.21, 0.7, 26.68], [-5.97, 3.19, 27.69], [-5.81, 0.79, 28.38], [-4.19, 4.74, 29.88], [-4.32, 1.76, 30.39], [-2.55, 4.88, 6.89], [-2.56, 1.92, 6.89], [-0.85, 0.9, 8.39], [-0.85, 3.4, 9.29], [-2.55, 0.9, 10.15], [-2.55, 3.39, 11.05], [-0.85, 2.37, 12.54], [-0.85, 4.4, 12.56], [-2.55, 1.03, 15.6], [-2.55, 3.06, 15.63], [-0.85, 2.03, 17.12], [-0.85, 4.53, 18.01], [-2.55, 2.03, 18.89], [-2.55, 4.53, 19.79], [-0.85, 3.51, 21.27], [-0.85, 0.55, 21.3], [-2.55, 2.17, 24.34], [-2.55, 4.2, 24.36], [-0.85, 3.17, 25.85], [-0.88, 0.69, 26.64], [-2.57, 3.18, 27.63], [-2.46, 0.72, 28.46], [-0.84, 4.66, 29.88], [-0.87, 1.71, 29.92], [-12.76, 4.88, 6.89], [-12.77, 1.92, 6.89], [-11.06, 0.9, 8.39], [-11.06, 3.4, 9.29], [-12.76, 0.9, 10.15], [-12.76, 3.39, 11.05], [-11.06, 2.37, 12.54], [-11.06, 4.4, 12.56], [-12.76, 1.03, 15.6], [-12.76, 3.06, 15.63], [-11.06, 2.03, 17.12], [-11.06, 4.53, 18.01], [-12.76, 2.03, 18.89], [-12.76, 4.53, 19.79], [-11.06, 3.51, 21.27], [-11.06, 0.55, 21.3], [-12.76, 2.17, 24.34], [-12.76, 4.2, 24.36], [-11.06, 3.17, 25.85], [-11.02, 0.64, 26.76], [-12.75, 3.16, 27.63], [-12.88, 0.65, 28.38], [-11.03, 4.33, 30.47], [-11.2, 1.37, 30.01], [-8.57, 4.25, 50.71], [-13.45, 3.91, 48.74], [-10.56, 1.01, 49.92], [-12.45, 2.89, 49.45], [-9.23, 0.08, 49.6], [-12.99, 0.41, 48.91], [-8.19, 1.17, 48.81], [-11.78, 1.48, 49.03], [-9.75, 4.21, 48.25], [-11.33, 1.72, 47.48], [-9.34, 4.12, 46.73], [-13.19, 3.57, 46.82], [-8.13, 3.05, 46.47], [-11.8, 2.66, 46.29], [-8.87, 0.52, 46.06], [-10.67, 3.7, 45.87], [-7.74, 1.62, 45.88], [-12.13, 1.73, 45.04], [-7.42, 1.72, 44.31], [-11.87, 1.66, 43.45], [-8.96, 3.6, 43.32], [-10.65, 0.63, 43.16], [-7.68, 2.66, 43.02], [-11.52, 3.12, 42.88], [-13.21, 1.12, 42.73], [-10.29, 4.15, 42.59], [-7.92, 1.73, 41.74], [-10.02, 4.22, 41.0], [-7.65, 1.66, 40.14], [-11.55, 1.11, 40.01], [-13.24, 3.12, 39.86], [-10.27, 0.17, 39.72], [-7.3, 3.12, 39.57], [-8.99, 1.12, 39.42], [-12.88, 1.65, 39.29], [-10.51, 4.22, 38.43], [-12.61, 1.72, 37.7], [-10.24, 4.13, 36.85], [-7.31, 1.1, 36.66], [-9.02, 3.1, 36.56], [-12.87, 2.67, 36.42], [-9.88, 0.6, 36.26], [-11.57, 3.59, 36.1], [-8.67, 1.63, 36.0], [-13.12, 1.76, 35.1], [-8.45, 1.72, 34.39], [-12.92, 1.61, 33.51], [-9.97, 3.59, 33.29], [-11.64, 0.61, 33.24], [-8.66, 2.67, 33.13], [-12.51, 3.06, 32.85], [-7.39, 3.61, 32.84], [-11.34, 4.14, 32.66], [-8.88, 1.7, 31.81], [-1.76, 1.75, 50.71], [-6.64, 1.41, 48.74], [-3.75, 3.51, 49.92], [-5.64, 0.4, 49.45], [-2.42, 2.57, 49.6], [-6.19, 2.91, 48.91], [-1.38, 3.66, 48.81], [-4.97, 3.97, 49.03], [-2.94, 1.71, 48.25], [-4.52, 4.22, 47.48], [-2.54, 1.62, 46.73], [-6.38, 1.08, 46.82], [-1.33, 0.55, 46.47], [-5.0, 0.17, 46.29], [-2.06, 3.01, 46.06], [-3.86, 1.21, 45.87], [-0.94, 4.11, 45.88], [-5.33, 4.22, 45.04], [-0.62, 4.22, 44.31], [-5.06, 4.15, 43.45], [-2.15, 1.11, 43.32], [-3.84, 3.12, 43.16], [-0.87, 0.17, 43.02], [-4.71, 0.63, 42.88], [-6.4, 3.61, 42.73], [-3.49, 1.65, 42.59], [-1.11, 4.22, 41.74], [-3.21, 1.72, 41.0], [-0.85, 4.15, 40.14], [-4.74, 3.6, 40.01], [-6.44, 0.63, 39.86], [-3.46, 2.66, 39.72], [-0.5, 0.63, 39.57], [-2.19, 3.61, 39.42], [-6.08, 4.15, 39.29], [-3.71, 1.73, 38.43], [-5.8, 4.22, 37.7], [-3.41, 1.67, 36.85], [-0.52, 3.61, 36.73], [-2.19, 0.65, 36.58], [-6.01, 0.17, 36.41], [-3.08, 3.14, 36.3], [-4.75, 1.12, 36.11], [-1.86, 4.16, 36.01], [-6.23, 4.22, 35.1], [-1.6, 4.23, 34.43], [-6.02, 4.13, 33.52], [-3.1, 1.1, 33.29], [-4.85, 3.08, 33.13], [-1.88, 4.98, 33.01], [-5.68, 0.58, 32.86], [-0.57, 0.98, 32.79], [-4.45, 1.61, 32.64], [-2.22, 4.01, 31.84]], "relaxed_positions_A": [[-9.35, 4.88, 6.89], [-9.36, 1.92, 6.89], [-7.66, 0.9, 8.39], [-7.66, 3.4, 9.29], [-9.36, 0.9, 10.15], [-9.36, 3.39, 11.05], [-7.66, 2.37, 12.54], [-7.66, 4.4, 12.56], [-9.36, 1.03, 15.6], [-9.36, 3.06, 15.63], [-7.66, 2.03, 17.12], [-7.66, 4.53, 18.01], [-9.36, 2.03, 18.89], [-9.36, 4.53, 19.79], [-7.66, 3.51, 21.27], [-7.66, 0.55, 21.3], [-9.36, 2.17, 24.34], [-9.36, 4.2, 24.36], [-7.66, 3.17, 25.85], [-7.65, 0.67, 26.7], [-9.37, 3.16, 27.64], [-9.27, 0.65, 28.47], [-7.66, 4.72, 30.01], [-7.68, 1.75, 29.9], [-5.95, 4.88, 6.89], [-5.96, 1.92, 6.89], [-4.25, 0.9, 8.39], [-4.25, 3.4, 9.29], [-5.95, 0.9, 10.15], [-5.96, 3.39, 11.05], [-4.25, 2.37, 12.54], [-4.25, 4.4, 12.56], [-5.96, 1.03, 15.6], [-5.96, 3.06, 15.63], [-4.25, 2.03, 17.12], [-4.25, 4.53, 18.01], [-5.96, 2.03, 18.89], [-5.96, 4.53, 19.79], [-4.25, 3.51, 21.27], [-4.25, 0.55, 21.3], [-5.96, 2.17, 24.34], [-5.96, 4.2, 24.36], [-4.25, 3.17, 25.85], [-4.26, 0.73, 26.75], [-5.94, 3.19, 27.65], [-6.0, 0.74, 28.5], [-4.28, 4.76, 29.93], [-4.23, 1.76, 30.5], [-2.55, 4.88, 6.89], [-2.56, 1.92, 6.89], [-0.85, 0.9, 8.39], [-0.85, 3.4, 9.29], [-2.55, 0.9, 10.15], [-2.55, 3.39, 11.05], [-0.85, 2.37, 12.54], [-0.85, 4.4, 12.56], [-2.55, 1.03, 15.6], [-2.55, 3.06, 15.63], [-0.85, 2.03, 17.12], [-0.85, 4.53, 18.01], [-2.55, 2.03, 18.89], [-2.55, 4.53, 19.79], [-0.85, 3.51, 21.27], [-0.85, 0.55, 21.3], [-2.55, 2.17, 24.34], [-2.55, 4.2, 24.36], [-0.85, 3.17, 25.85], [-0.85, 0.68, 26.7], [-2.56, 3.17, 27.64], [-2.47, 0.7, 28.47], [-0.91, 4.59, 29.9], [-0.83, 1.64, 29.99], [-12.76, 4.88, 6.89], [-12.77, 1.92, 6.89], [-11.06, 0.9, 8.39], [-11.06, 3.4, 9.29], [-12.76, 0.9, 10.15], [-12.76, 3.39, 11.05], [-11.06, 2.37, 12.54], [-11.06, 4.4, 12.56], [-12.76, 1.03, 15.6], [-12.76, 3.06, 15.63], [-11.06, 2.03, 17.12], [-11.06, 4.53, 18.01], [-12.76, 2.03, 18.89], [-12.76, 4.53, 19.79], [-11.06, 3.51, 21.27], [-11.06, 0.55, 21.3], [-12.76, 2.17, 24.34], [-12.76, 4.2, 24.36], [-11.06, 3.17, 25.85], [-11.06, 0.62, 26.76], [-12.75, 3.14, 27.64], [-12.82, 0.6, 28.5], [-11.12, 4.47, 30.46], [-11.07, 1.49, 29.98], [-8.61, 4.31, 50.74], [-13.49, 3.97, 48.77], [-10.6, 1.08, 49.95], [-12.49, 2.96, 49.48], [-9.27, 0.14, 49.63], [-13.04, 0.48, 48.94], [-8.23, 1.23, 48.84], [-11.82, 1.54, 49.07], [-9.79, 4.27, 48.29], [-11.37, 1.79, 47.51], [-9.39, 4.18, 46.76], [-13.23, 3.63, 46.86], [-8.18, 3.11, 46.51], [-11.85, 2.72, 46.33], [-8.91, 0.58, 46.09], [-10.71, 3.77, 45.9], [-7.79, 1.68, 45.91], [-12.18, 1.79, 45.07], [-7.47, 1.79, 44.34], [-11.91, 1.72, 43.48], [-9.0, 3.67, 43.35], [-10.7, 0.69, 43.19], [-7.72, 2.73, 43.06], [-11.56, 3.19, 42.91], [-13.25, 1.18, 42.76], [-10.34, 4.21, 42.63], [-7.96, 1.79, 41.77], [-10.06, 4.28, 41.04], [-7.7, 1.72, 40.18], [-11.6, 1.17, 40.05], [-13.29, 3.19, 39.89], [-10.31, 0.23, 39.75], [-7.35, 3.19, 39.61], [-9.04, 1.18, 39.46], [-12.93, 1.72, 39.32], [-10.56, 4.29, 38.46], [-12.65, 1.79, 37.73], [-10.27, 4.21, 36.87], [-7.37, 1.16, 36.76], [-9.05, 3.18, 36.65], [-12.9, 2.75, 36.45], [-9.92, 0.7, 36.32], [-11.61, 3.68, 36.15], [-8.7, 1.73, 36.04], [-13.16, 1.86, 35.13], [-8.43, 1.84, 34.47], [-12.94, 1.71, 33.54], [-9.96, 3.7, 33.38], [-11.71, 0.66, 33.3], [-8.75, 2.61, 33.07], [-12.51, 3.13, 32.86], [-7.44, 3.57, 32.83], [-11.31, 4.21, 32.73], [-9.1, 1.62, 31.92], [-1.81, 1.82, 50.74], [-6.69, 1.48, 48.77], [-3.8, 3.57, 49.95], [-5.69, 0.47, 49.48], [-2.47, 2.64, 49.63], [-6.23, 2.97, 48.94], [-1.43, 3.73, 48.84], [-5.02, 4.04, 49.07], [-2.99, 1.78, 48.29], [-4.57, 4.28, 47.51], [-2.58, 1.69, 46.76], [-6.43, 1.14, 46.86], [-1.37, 0.62, 46.51], [-5.04, 0.23, 46.33], [-2.11, 3.08, 46.09], [-3.91, 1.27, 45.9], [-0.98, 4.18, 45.91], [-5.37, 4.29, 45.07], [-0.66, 4.28, 44.34], [-5.11, 4.21, 43.48], [-2.2, 1.17, 43.35], [-3.89, 3.19, 43.19], [-0.92, 0.23, 43.06], [-4.75, 0.7, 42.91], [-6.45, 3.68, 42.76], [-3.53, 1.72, 42.63], [-1.16, 4.29, 41.77], [-3.25, 1.79, 41.04], [-0.89, 4.21, 40.18], [-4.79, 3.67, 40.05], [-6.48, 0.69, 39.89], [-3.51, 2.73, 39.75], [-0.54, 0.7, 39.61], [-2.23, 3.68, 39.46], [-6.12, 4.21, 39.32], [-3.75, 1.79, 38.46], [-5.85, 4.28, 37.73], [-3.47, 1.71, 36.87], [-0.56, 3.68, 36.82], [-2.25, 0.68, 36.64], [-6.09, 0.23, 36.43], [-3.11, 3.18, 36.32], [-4.81, 1.17, 36.15], [-1.88, 4.21, 36.05], [-6.32, 4.29, 35.13], [-1.56, 4.29, 34.49], [-6.12, 4.12, 33.53], [-3.15, 1.13, 33.47], [-4.9, 3.08, 33.25], [-1.91, 5.07, 33.1], [-5.69, 0.56, 32.88], [-0.64, 1.11, 32.85], [-4.48, 1.62, 32.76], [-2.27, 4.13, 31.92]], "largest_force_eV_per_A": 0.041}, "notes_on_the_results": {"warnings": ["The slab of SiO₂ carries a field. The values are less sure for that.", "Alone, the slab of SiO₂ has states deep in its gap, as a face that isn't fully reconstructed does. Its bare levels, the dipole and the work may therefore be far from a real surface's, and so may the line-up where the crystals hardly bond.", "Alone, the slab of SiO₂ has rearranged, moving an atom of O by 1.9 Å. Its bare levels are that slab's, and the work is measured against it.", "The joined cell is the search's own, and wasn't started again from the lower bare film, so it may not be the lowest. A lower one would have a higher work, and could have another line-up and dipole.", "The comparison with measurements had each search's own bare slabs and joined cell, so it doesn't test a work that is found this way."], "why_null": "Values of valence_offset_eV, conduction_offset_eV, work_of_separation_J_per_m2, interface_dipole_eV, alignment, shortest_distance_across_A and bonding that aren't known to be sound are left out."}, "run_times": ["structure search with the learned potential PET-MAD and D3 (204 atoms): 553 s on 16 vCPUs (AMD EPYC).", "r²SCAN+rVV10 potentials and edges of a bulk crystal in our DFT code, 2 runs (8 to 9 atoms): 4 to 8 s each on 16 vCPUs (AMD EPYC).", "HSE06 band edges of a bulk crystal in our DFT code, 2 runs (8 to 9 atoms): 6 to 16 s each on 16 vCPUs (AMD EPYC).", "r²SCAN+rVV10 relaxation of a slab in our DFT code, 3 runs (96 to 204 atoms): 82 to 1,285 s each on 16 vCPUs (AMD EPYC).", "r²SCAN+rVV10 single point of a slab in our DFT code, 3 runs (96 to 204 atoms): 33 to 149 s each on 16 vCPUs (AMD EPYC).", "r²SCAN+rVV10 relaxation of the film that starts from the table's slab in our DFT code (108 atoms): 347 s on 16 vCPUs (Intel Xeon).", "r²SCAN+rVV10 single point of the film that starts from the table's slab in our DFT code (108 atoms): 76 s on 16 vCPUs (Intel Xeon).", "HSE06 band edges of TiS₃, at listed points and over the zone, in our DFT code (8 atoms): 8 s on 16 vCPUs (AMD EPYC).", "HSE06 band edges of SiO₂, at listed points and over the zone, in our DFT code (9 atoms): 8 s on 16 vCPUs (AMD EPYC)."]}